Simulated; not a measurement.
{"property": "nucleation of a metal on a surface: a small cluster, flat against heaped", "metal": "Ru", "atoms": 4, "substrate": "Cu(111)", "series": ["Ru clusters on Cu(111), by the number of atoms", "Clusters of 4 atoms on Cu(111), by the metal", "Clusters of 4 Ru atoms, by the substrate"], "slab": "The slab was cut from the bulk crystal, and its lowest 32 atoms are held. Its cell has 64 atoms.", "method": "Plane-wave PAW DFT, with a dipole correction, a 3×3 k-mesh and 0.15 eV of Gaussian smearing, from which the energies are extrapolated to none. r²SCAN+rVV10 (cutoff 450 eV) chose the structures. RPBE (420 eV) and PBEsol (420 eV) relaxed those again wherever they give a value, with no wider search. Each of these has its own lattice constant. In the DFT code each final energy had a search for lower electronic states with collinear spins, which doesn't try every magnetic order. There is no spin–orbit, zero-point or thermal term, and no vibrations were calculated. The free atom is in each method's lowest state, which needn't be the real atom's.", "search": "The learned potentials PET-MAD-S v1.6.0 and PET-OMat-S v1.0.0 (with D3) relaxed 200 random, grown and altered starts, and any that split or came within 4.3 Å of its periodic image was dropped. r²SCAN+rVV10 at 450 eV on a 2×2 k-mesh shifted off Γ began to relax 5 of their low structures, and went on with 3, of which 2 had the full settings. A potential also chose some of the relaxations' steps, but every structure here ends on DFT's own forces (at most 0.06 eV/Å, or 0.08 in the other relaxed methods).", "definitions": "A cluster is heaped if an atom sits on top of others, or stands over 1.2 Å above one and clearly further from the slab, so an upright one counts. Any other is called flat, and can be tilted, puckered or even three-dimensional. Either may be a saddle. One under which a bond of the slab has parted counts apart, as reacted. Reactions, alloying and defects weren't searched for. But for their difference, the energies are of the lower of flat and heaped, and a positive binding is a gain.", "known_errors": "This method missed our own marks against measurements. In r²SCAN+rVV10, dimers' binding on metals had a median error of 47% (0.09 eV; always guessing the measured median gives 34%), too strong in 6 of 14, with the right sign in 10 of 11 changes over 0.1 eV. Lone atoms' binding, nearly all on metals, had a median error of 26% (0.53 eV; always guessing the measured median gives 15%), too strong in 21 of 26, with the right sign in 48 of 62 changes over 0.1 eV. Whether the flat cluster of six is the lower gave the observed wetting in 50 of 59 pairs, and wrongly said 'wets' in 9 and 'does not wet' in 0, while guessing that metals alone are wetted gets 50. No nitride, silica or passivated face was among these. A search of twice the effort from another seed, on 25 random pairs of this sort, ended over 0.1 eV lower for 8 of 129 structures and as much higher for 1 (by at most 1.2 eV, or 11% of that one's binding against free atoms). It found 6 forms that the first hadn't, and missed 3. With a denser mesh (and a metal one layer thicker) or a wider sheet, the binding per atom of 12 clusters of four against free atoms moved by at most 0.09 eV (2%). Heaped less flat moved by at most 0.11 eV (10% of its mean size), but for one case whose new search missed the lowest heap, by 2.0 eV.", "energies_eV": {"heaped less flat, for the whole cluster (positive if flat is lower)": {"r²SCAN+rVV10": 1.75, "RPBE": 1.77}, "binding per atom, against lone adatoms": {"r²SCAN+rVV10": 1.32, "RPBE": 1.48, "PBEsol": 1.84}, "binding of the last atom, against a lone adatom": {"r²SCAN+rVV10": 2.08, "RPBE": 2.41, "PBEsol": 3.02}, "energy per atom over the bulk metal": {"r²SCAN+rVV10": 1.9, "RPBE": 1.76, "PBEsol": 2.06}, "binding per atom, against free atoms": {"r²SCAN+rVV10": 4.77, "RPBE": 4.21, "PBEsol": 5.71}, "binding against two clusters, of 2 and 2 atoms": {"r²SCAN+rVV10": 2.56, "RPBE": 2.59, "PBEsol": 3.18}}, "agreement_on_the_sign": {"heaped less flat, for the whole cluster (positive if flat is lower)": "all 2 methods agree", "binding per atom, against lone adatoms": "all 3 methods agree"}, "changes_of_form": ["In PBEsol the heaped cluster became flat.", "The methods' values for the flat cluster are of unlike magnetic states, whose atoms' moments sum to 5.5 μB in r²SCAN+rVV10, 3.5 μB in RPBE and 0.0 μB in PBEsol.", "The methods' values for the heaped cluster are of unlike magnetic states, whose atoms' moments sum to 9.8 μB in r²SCAN+rVV10, 5.2 μB in RPBE and 2.7 μB in PBEsol."], "structures_in_r²SCAN+rVV10": {"surface_cell_ang": [[10.07, 0.0], [5.04, 8.72]], "flat": {"shape": "planar", "raised_atoms": 0, "distances_between_neighbours_ang": [2.32, 2.32, 2.34, 2.35], "each_atom's_nearest_in_the_slab_ang": ["Cu 2.49, Cu 2.57, Cu 2.60", "Cu 2.49, Cu 2.58, Cu 2.60", "Cu 2.49, Cu 2.57, Cu 2.60", "Cu 2.49, Cu 2.58, Cu 2.60"], "heights_over_the_clean_slab's_highest_atom_but_H_ang": [2.03, 2.04, 2.03, 2.04], "largest_move_of_a_slab_atom_but_H_ang": 0.17, "bader_charge_e": 0.0, "atoms'_Hirshfeld_moments_muB": [1.4, 1.4, 1.4, 1.4], "moment_of_the_cell_muB": 6.4, "work_function_eV": 4.32, "binding_within_the_cluster_lifted_off_and_frozen_eV": 10.21, "binding_of_that_frozen_cluster_to_the_slab_eV": 8.87, "distance_to_its_periodic_image_ang": 6.9, "atoms_from_its_middle_ang": ["Ru -1.17 -1.16 0.00", "Ru 1.17 1.16 0.00", "Ru 1.17 -1.16 0.00", "Ru -1.17 1.16 0.00"], "nearest_slab_atoms_ang": ["Cu 1.29 0.00 -2.20", "Cu -1.28 0.00 -2.20", "Cu 0.00 -2.22 -2.03", "Cu 0.00 2.23 -2.03", "Cu -2.51 2.20 -1.97", "Cu -2.52 -2.19 -1.97", "Cu 2.53 -2.19 -1.97", "Cu 2.52 2.20 -1.97"]}, "heaped": {"shape": "three-dimensional", "raised_atoms": 1, "distances_between_neighbours_ang": [2.51, 2.51, 2.51, 2.53, 2.53, 2.54], "each_atom's_nearest_in_the_slab_ang": ["Cu 2.45, Cu 2.59, Cu 2.79", "Cu 2.44, Cu 2.59, Cu 2.78", "Cu 2.44, Cu 2.59, Cu 2.79", "Cu 4.18"], "heights_over_the_clean_slab's_highest_atom_but_H_ang": [2.03, 2.03, 2.03, 4.07], "largest_move_of_a_slab_atom_but_H_ang": 0.18, "bader_charge_e": 0.17, "atoms'_Hirshfeld_moments_muB": [2.3, 2.3, 2.3, 2.8], "moment_of_the_cell_muB": 10.8, "work_function_eV": 4.15, "binding_within_the_cluster_lifted_off_and_frozen_eV": 10.18, "binding_of_that_frozen_cluster_to_the_slab_eV": 7.15, "distance_to_its_periodic_image_ang": 7.9, "atoms_from_its_middle_ang": ["Ru -1.46 0.08 -0.51", "Ru 0.66 -1.30 -0.51", "Ru 0.79 1.23 -0.51", "Ru 0.01 0.00 1.53"], "nearest_slab_atoms_ang": ["Cu 1.32 -2.27 -2.66", "Cu 1.31 2.27 -2.66", "Cu -2.62 -0.01 -2.66", "Cu 0.00 0.00 -2.65", "Cu -1.24 -2.14 -2.37", "Cu -1.23 2.14 -2.37", "Cu 2.47 -0.01 -2.37"]}}, "lone_adatom": {"binding_against_the_free_atom_eV": {"r²SCAN+rVV10": 3.45, "RPBE": 2.73, "PBEsol": 3.87}, "in_r²SCAN+rVV10": {"each_atom's_nearest_in_the_slab_ang": ["Cu 2.43, Cu 2.44, Cu 2.44"], "heights_over_the_clean_slab's_highest_atom_but_H_ang": [1.88], "largest_move_of_a_slab_atom_but_H_ang": 0.07, "bader_charge_e": 0.1, "atoms'_Hirshfeld_moments_muB": [2.6], "moment_of_the_cell_muB": 3.0, "work_function_eV": 4.37}}, "free_atom's_unpaired_electrons": {"r²SCAN+rVV10": 4.0, "RPBE": 4.0, "PBEsol": 4.0}, "bulk_metal_cohesive_energy_eV": {"r²SCAN+rVV10": 6.67, "RPBE": 5.98, "PBEsol": 7.77}, "clean_slab_in_r²SCAN+rVV10": {"work_function_eV": 4.93}, "other_runs": "Those of the lone adatom, the clean slab and the other references are in this pair's record of two atoms, and each smaller cluster's in its own.", "run_times": ["search for a cluster's structures on the learned potential PET-MAD-S v1.6.0 (68 atoms): 426 s on 8 vCPUs (AMD EPYC).", "search for a cluster's structures on the learned potential PET-OMat-S v1.0.0 (68 atoms): 212 s on 8 vCPUs (AMD EPYC).", "r²SCAN+rVV10 points of a first look at a cluster (first steps chosen on PET-MAD-S v1.6.0, corrected to them), in the DFT code, 2 runs (68 atoms): 137 to 164 s each on 8 vCPUs (AMD EPYC).", "r²SCAN+rVV10 points of a first look at a cluster (first steps chosen on PET-OMat-S v1.0.0, corrected to them), in the DFT code, 3 runs (68 atoms): 125 to 155 s each on 8 vCPUs (AMD EPYC).", "r²SCAN+rVV10 points that relax a cluster (first steps chosen on PET-MAD-S v1.6.0, corrected to them), in the DFT code (68 atoms): 663 s on 8 vCPUs (AMD EPYC).", "r²SCAN+rVV10 points that relax a cluster (first steps chosen on PET-OMat-S v1.0.0, corrected to them), in the DFT code (68 atoms): 453 s on 8 vCPUs (AMD EPYC).", "r²SCAN+rVV10 points that relax a cluster, with the search for lower states (first steps chosen on PET-MAD-S v1.6.0, corrected to them), in the DFT code (68 atoms): 815 s on 16 vCPUs (AMD EPYC).", "r²SCAN+rVV10 points that relax a cluster, with the search for lower states (first steps chosen on PET-OMat-S v1.0.0, corrected to them), in the DFT code (68 atoms): 1,377 s on 16 vCPUs (AMD EPYC).", "RPBE points that relax a cluster, with the search for lower states (first steps chosen on PET-MAD-S v1.6.0, corrected to them), in the DFT code (68 atoms): 594 s on 16 vCPUs (AMD EPYC).", "PBEsol points that relax a cluster, with the search for lower states (first steps chosen on PET-MAD-S v1.6.0, corrected to them), in the DFT code (68 atoms): 615 s on 16 vCPUs (AMD EPYC).", "r²SCAN+rVV10 single points of a cluster lifted off its slab, with the search for lower states, in the DFT code, 2 runs (4 atoms): 125 to 155 s each on 8 vCPUs (AMD EPYC).", "RPBE points that relax a cluster, with the search for lower states (first steps chosen on PET-OMat-S v1.0.0, corrected to them), in the DFT code (68 atoms): 803 s on 16 vCPUs (AMD EPYC).", "PBEsol points that relax a cluster, with the search for lower states (first steps chosen on PET-OMat-S v1.0.0, corrected to them), in the DFT code (68 atoms): 1,251 s on 16 vCPUs (AMD EPYC)."]}